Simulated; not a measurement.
{"series": "Wet etching by HF₂⁻, with 4 further water molecules: Si(GeH₃)–GeH₃, with H or OH on the centre", "what_changes": "the number of OH groups on the centre", "about": "These values are gathered from the members' own records, and the series may have further members that aren't given here. A pair of members is compared in the methods that have both. The methods disagree on it if two put it in opposite orders, each by more than any stated margin, and it's otherwise too close to tell if one is within that margin. Signs are counted likewise. A percentage is null where the mean size is within the margin. Agreement between methods doesn't show that they're right.", "quantities": [{"quantity": "the free-energy barrier at 25 °C, in kJ/mol, as the largest rise from the separate reactants, their complex or an intermediate", "methods_and_checks": ["Each cluster is a free molecule, whose name gives the bond that breaks after a dash, or as atoms 1 and 2 of its SMILES, and one step's rate isn't a film's etch rate. The functionals' values are def2-TZVPD single points by PySCF 2.15.1, in SMD water unless another continuum is named, on B3LYP-D4's structures, which a learned potential proposed, and with B3LYP-D4's vibrations. Any CCSD(T) is Psi4 1.11's DLPNO, with MP2's correction to the basis limit and ωB97M-V's solvation. The separate reactants are the cluster alone, and the etchant with its waters, each at 1 mol/L but for water, which is pure. Every method's barrier is along the path whose top is the lowest found by ωB97M-V, though it may start from a minimum beside that path, and every method's highest free energy is on that same path, which needn't be the lowest by the other methods. These calculations missed their check against measurements. ωB97M-V's barriers are 13 kJ/mol (17%) off on average for molecules in water, and order 49 of 53 clearly different pairs rightly, but its differences are about as far off as the measured ones are large. Against films' etch rates it's 27 kJ/mol (30%) off for Si, Ge and their compounds, and 44 (54%) too low for metals' oxides. It orders only 24 of 35 clear pairs of films rightly, and wrongly makes nitride faster than silica in dilute HF, and Ge slower than Si in H₂O₂."], "members": [{"member": "SiH₂(GeH₃)–GeH₃", "note": "Associative.", "ωB97M-V": 88.6, "PBE0-D3(BJ)": 97.3, "r²SCAN-D4": 86.8, "LC-ωPBE-D3(BJ)": 114.0, "ωB97M-V in C-PCM": 86.8}, {"member": "Si(GeH₃)(OH)₂–GeH₃", "note": "Associative.", "ωB97M-V": 51.2, "PBE0-D3(BJ)": 53.0, "r²SCAN-D4": 40.9, "LC-ωPBE-D3(BJ)": 63.0, "ωB97M-V in C-PCM": 41.8}], "agreement": {"margin": 4.0, "all methods": {"on_each_member's_sign": {"agree": 2, "disagree": 0}, "on_each_pair's_order": {"agree": 1, "disagree": 0}}, "PBE0-D3(BJ) against ωB97M-V": {"on_each_member's_sign": {"agree": 2, "disagree": 0}, "on_each_pair's_order": {"agree": 1, "disagree": 0}, "mean_difference": 5.25, "mean_absolute_difference_as_percent_of_the_mean_size": 7.5, "mean_absolute_difference_in_changes_between_members_as_percent_of_their_mean_size": 18.4}, "r²SCAN-D4 against ωB97M-V": {"on_each_member's_sign": {"agree": 2, "disagree": 0}, "on_each_pair's_order": {"agree": 1, "disagree": 0}, "mean_difference": -6.05, "mean_absolute_difference_as_percent_of_the_mean_size": 8.7, "mean_absolute_difference_in_changes_between_members_as_percent_of_their_mean_size": 22.7}, "LC-ωPBE-D3(BJ) against ωB97M-V": {"on_each_member's_sign": {"agree": 2, "disagree": 0}, "on_each_pair's_order": {"agree": 1, "disagree": 0}, "mean_difference": 18.6, "mean_absolute_difference_as_percent_of_the_mean_size": 26.6, "mean_absolute_difference_in_changes_between_members_as_percent_of_their_mean_size": 36.4}, "ωB97M-V in C-PCM against ωB97M-V": {"on_each_member's_sign": {"agree": 2, "disagree": 0}, "on_each_pair's_order": {"agree": 1, "disagree": 0}, "mean_difference": -5.6, "mean_absolute_difference_as_percent_of_the_mean_size": 8.0, "mean_absolute_difference_in_changes_between_members_as_percent_of_their_mean_size": 20.3}}}, {"quantity": "the path's highest free energy above the separate reactants at 25 °C, in kJ/mol", "methods_and_checks": ["Each cluster is a free molecule, whose name gives the bond that breaks after a dash, or as atoms 1 and 2 of its SMILES, and one step's rate isn't a film's etch rate. The functionals' values are def2-TZVPD single points by PySCF 2.15.1, in SMD water unless another continuum is named, on B3LYP-D4's structures, which a learned potential proposed, and with B3LYP-D4's vibrations. Any CCSD(T) is Psi4 1.11's DLPNO, with MP2's correction to the basis limit and ωB97M-V's solvation. The separate reactants are the cluster alone, and the etchant with its waters, each at 1 mol/L but for water, which is pure. Every method's barrier is along the path whose top is the lowest found by ωB97M-V, though it may start from a minimum beside that path, and every method's highest free energy is on that same path, which needn't be the lowest by the other methods. These calculations missed their check against measurements. ωB97M-V's barriers are 13 kJ/mol (17%) off on average for molecules in water, and order 49 of 53 clearly different pairs rightly, but its differences are about as far off as the measured ones are large. Against films' etch rates it's 27 kJ/mol (30%) off for Si, Ge and their compounds, and 44 (54%) too low for metals' oxides. It orders only 24 of 35 clear pairs of films rightly, and wrongly makes nitride faster than silica in dilute HF, and Ge slower than Si in H₂O₂."], "members": [{"member": "SiH₂(GeH₃)–GeH₃", "ωB97M-V": 88.6, "PBE0-D3(BJ)": 97.3, "r²SCAN-D4": 86.8, "LC-ωPBE-D3(BJ)": 114.0, "ωB97M-V in C-PCM": 86.8}, {"member": "Si(GeH₃)(OH)₂–GeH₃", "ωB97M-V": 51.2, "PBE0-D3(BJ)": 53.0, "r²SCAN-D4": 40.9, "LC-ωPBE-D3(BJ)": 63.0, "ωB97M-V in C-PCM": 41.8}], "agreement": {"margin": 4.0, "all methods": {"on_each_member's_sign": {"agree": 2, "disagree": 0}, "on_each_pair's_order": {"agree": 1, "disagree": 0}}, "PBE0-D3(BJ) against ωB97M-V": {"on_each_member's_sign": {"agree": 2, "disagree": 0}, "on_each_pair's_order": {"agree": 1, "disagree": 0}, "mean_difference": 5.25, "mean_absolute_difference_as_percent_of_the_mean_size": 7.5, "mean_absolute_difference_in_changes_between_members_as_percent_of_their_mean_size": 18.4}, "r²SCAN-D4 against ωB97M-V": {"on_each_member's_sign": {"agree": 2, "disagree": 0}, "on_each_pair's_order": {"agree": 1, "disagree": 0}, "mean_difference": -6.05, "mean_absolute_difference_as_percent_of_the_mean_size": 8.7, "mean_absolute_difference_in_changes_between_members_as_percent_of_their_mean_size": 22.7}, "LC-ωPBE-D3(BJ) against ωB97M-V": {"on_each_member's_sign": {"agree": 2, "disagree": 0}, "on_each_pair's_order": {"agree": 1, "disagree": 0}, "mean_difference": 18.6, "mean_absolute_difference_as_percent_of_the_mean_size": 26.6, "mean_absolute_difference_in_changes_between_members_as_percent_of_their_mean_size": 36.4}, "ωB97M-V in C-PCM against ωB97M-V": {"on_each_member's_sign": {"agree": 2, "disagree": 0}, "on_each_pair's_order": {"agree": 1, "disagree": 0}, "mean_difference": -5.6, "mean_absolute_difference_as_percent_of_the_mean_size": 8.0, "mean_absolute_difference_in_changes_between_members_as_percent_of_their_mean_size": 20.3}}}]}